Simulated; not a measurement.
{"material": "P4₂/nmc ZrO₂(100) on P-4m2 InGaAs₂(100) [zincblende (110)]", "family": "junctions of semiconductors and insulators", "design": {"substrate": "InGaAs2", "film": "ZrO2 P4_2/nmc", "fit": 1}, "method": "One abrupt interface between two stoichiometric slabs in vacuum, at 0 K, with the film strained to the substrate. Indices are on the axes of each space group's standard setting. Each crystal was relaxed beforehand in r²SCAN+rVV10 in VASP. The learned potential PET-MAD ranked its faces and endings, and with D3 chose the arrangement, and but for magnetic metals and some other magnets set the film's thinning and inner displacements and each slab's far face, which DFT holds as they are. r²SCAN+rVV10 in our DFT code (PAW, 480 eV, dipole correction) relaxed up to 6 Å on each side of the interface, and the same atoms of each slab alone, for up to three pairs of endings. The values are those of the pair with the highest work of separation less the cost of its two cuts, which is the potential's less what the bare slabs gain in DFT. Band edges are those of the unstrained bulk crystals in HSE06, plus any spin–orbit shift from r²SCAN in VASP, lined up by the atoms' potentials in each slab's middle, and followed to the interface along any field there.", "check_against_measurements": {"summary": "The valence offsets were compared with published measurements on 103 pairs, whatever face was measured, and the conduction offsets on 40, many of them derived from measured gaps. They were 0.91 and 0.93 eV off (root mean square). Half of the valence offsets were within 0.38 eV, but 19 missed by over 1 eV, and the worst by 3.9 eV. Sorted afterwards, those with a face that is said to be made neutral by a partly filled plane, or with a warning of a field, did no better than predicting no change, and those with a gap of over 6 eV were about 1.2 eV off. The work and the dipole are unchecked. About a fifth of the library was added after this comparison: most of its magnets, ordered alloys and semimetals, every crystal of over 24 atoms, and those with Pr, Nd or a noble gas.", "properties": {"valence offset": {"bar": "missed, with a mean error in a change of 0.92 eV, against a bar of 0.35 and 1.76 for predicting no change", "least_change_taken_as_resolved": "0.95 eV"}, "conduction offset": {"bar": "missed, with a mean error in a change of 0.70 eV, against a bar of 0.35 and 1.42 for predicting no change", "least_change_taken_as_resolved": "0.95 eV"}}}, "warnings": ["InGaAs₂ is a small ordered cell, which stands for a crystal whose mixed atoms are usually disordered. Its gap and band edges may differ from a random one's by a few tenths of an eV.", "Nothing tests whether the two crystals would react, or whether this interface could be grown. Other faces, endings or oxygen contents can give very different values."], "caution": "Some of these results are doubtful; see the notes after them.", "substrate": {"formula": "InGaAs2", "space_group": "P-4m2", "lattice_lengths_A": [4.129, 4.129, 5.929], "face": "(100)", "cells_in_the_ending": 1, "outer_planes_before_relaxing": "GaAs, InAs at 2.1 Å", "hse06_gap_eV": 0.56, "r2scan_rvv10_gap_without_spin_orbit_coupling_eV": 0.33, "spin_orbit_coupling_included": true, "bare_ionisation_energy_eV": 5.18, "bare_electron_affinity_eV": 4.62}, "film": {"formula": "ZrO2", "space_group": "P4_2/nmc", "lattice_lengths_A": [3.596, 3.596, 5.201], "face": "(100)", "cells_in_the_ending": 1, "outer_planes_before_relaxing": "ZrO₂, ZrO₂ at 1.8 Å", "note": "The lattice lengths are the unstrained crystal's, and the bare levels the strained film's.", "hse06_gap_eV": 5.69, "r2scan_rvv10_gap_without_spin_orbit_coupling_eV": 4.58, "spin_orbit_coupling_included": true, "bare_ionisation_energy_eV": 6.92, "bare_electron_affinity_eV": 1.23}, "fit": "4 cells of ZrO₂(100) on 3 of InGaAs₂(100), with [010] along [011], in 73.4 Å² and 204 atoms; the film is strained by +0.6% and −2.5% in the plane and +0.4% along its normal", "values": {"valence_offset_eV": -3.15, "conduction_offset_eV": 1.98, "work_of_separation_J_per_m2": 0.75, "shortest_distance_across_A": 1.82, "interface_dipole_eV": -1.41, "alignment": "straddling (type I), with the lower conduction edge in InGaAs₂ and the higher valence edge in InGaAs₂"}, "standard_errors": {"work_of_separation_J_per_m2": 0.03, "valence_offset_eV": 0.18, "conduction_offset_eV": 0.18, "interface_dipole_eV": 0.06, "shortest_distance_across_A": 0.13}, "definitions": {"valence_offset_eV": "The film's valence edge less the substrate's.", "conduction_offset_eV": "The film's conduction edge less the substrate's.", "work_of_separation_J_per_m2": "The energy to part the interface into two relaxed slabs, with the film still strained.", "shortest_distance_across_A": "The shortest distance between an atom of the substrate and one of the film.", "interface_dipole_eV": "How far joining raises the film's levels against the substrate's, from where a common vacuum level puts them.", "standard_errors": "Rough allowances for tied endings, a field in a slab, charge in r²SCAN's bands or a semimetal's gap on the k-mesh. They aren't statistical, and leave out the method's own error."}, "search": ["the learned potential PET-MAD, with D3's dispersion, relaxed 32 placings of 2 pairs of endings, and has a work of separation of 0.76 J/m² for this one", "InGaAs₂ ends, before relaxing and in one cell of its face, in GaAs, InAs at 2.1 Å", "ZrO₂ ends, before relaxing and in one cell of its face, in ZrO₂, ZrO₂ at 1.8 Å", "InGaAs₂'s indices are on its ordered cell's axes, and its (100) is the (110) face of its parent zincblende"], "other_endings": ["in the same DFT with InGaAs₂ ending in InAs, GaAs at 2.1 Å, which ranks 0.06 J/m² behind: valence offset −3.51 eV, conduction offset +1.63 eV, dipole −1.52 eV and work of separation 0.70 J/m² (its joined cell's furthest atom, of O, moved 2.08 Å; less sure, for a rearranged joined cell)", "another pair of endings ties with the first, in this ranking or in the potential's alone, so its values could have come first"], "bonding": "shortest distance across 1.82 Å (O–Ga, the film's atom first); contacts within 1.17 times their covalent radii and 0.7 Å of both atoms' shortest: O–Ga 1.4 per nm² at 1.82 Å, Zr–As 2.7 per nm² at 2.93–3.01 Å", "structure": {"cell_A": [[4.129, 5.929, 0.0], [-8.257, 5.929, 0.0], [0.0, 0.0, 57.6]], "symbols": "In As Ga As In As Ga As In As Ga As In As Ga As In As Ga As In As Ga As In As Ga As In As Ga As In As Ga As In As Ga As In As Ga As In As Ga As In As Ga As In As Ga As In As Ga As In As Ga As In As Ga As In As Ga As Zr O O Zr O O Zr O O Zr O O Zr O O Zr O O Zr O O Zr O O Zr O O Zr O O Zr O O Zr O O Zr O O Zr O O Zr O O Zr O O Zr O O Zr O O Zr O O Zr O O Zr O O Zr O O Zr O O Zr O O Zr O O Zr O O Zr O O Zr O O Zr O O Zr O O Zr O O Zr O O Zr O O Zr O O Zr O O Zr O O Zr O O Zr O O Zr O O Zr O O Zr O O Zr O O Zr O O Zr O O", "substrate_atoms": 72, "positions_from_the_learned_potential_A": [[-4.13, 5.51, 7.48], [-2.07, 10.03, 6.84], [-2.06, 8.91, 9.04], [-4.13, 7.53, 9.08], [-4.13, 5.92, 11.18], [-2.06, 10.24, 11.15], [-2.06, 8.89, 13.23], [-4.13, 7.53, 13.23], [-4.13, 5.93, 15.29], [-2.06, 10.26, 15.29], [-2.06, 8.89, 17.35], [-4.13, 7.53, 17.35], [-4.13, 5.93, 19.42], [-2.06, 10.26, 19.42], [-2.06, 8.89, 21.48], [-4.13, 7.53, 21.48], [-4.13, 5.93, 23.55], [-2.06, 10.26, 23.55], [-2.08, 8.86, 25.59], [-4.14, 7.47, 25.66], [-4.23, 5.87, 27.79], [-2.11, 10.16, 27.65], [-2.13, 8.78, 29.71], [-4.23, 7.33, 29.95], [-4.13, 11.44, 7.48], [2.06, 4.1, 6.84], [2.07, 2.98, 9.04], [0.0, 1.6, 9.08], [-4.13, 11.85, 11.18], [2.06, 4.31, 11.15], [2.06, 2.96, 13.23], [0.0, 1.6, 13.23], [0.0, 0.0, 15.29], [2.06, 4.33, 15.29], [2.06, 2.96, 17.35], [0.0, 1.6, 17.35], [0.0, 0.0, 19.42], [2.06, 4.33, 19.42], [2.06, 2.96, 21.48], [0.0, 1.6, 21.48], [0.0, 0.0, 23.55], [2.06, 4.33, 23.55], [-6.18, 8.88, 25.58], [0.01, 1.57, 25.63], [-8.19, 5.97, 27.79], [2.09, 4.39, 27.59], [-6.21, 8.53, 29.19], [0.0, 1.56, 29.99], [-0.01, 5.51, 7.48], [-2.07, 4.1, 6.84], [-2.06, 2.98, 9.04], [0.0, 7.53, 9.08], [0.0, 5.92, 11.18], [-2.06, 4.31, 11.15], [-2.06, 2.96, 13.23], [0.0, 7.53, 13.23], [-0.0, 5.93, 15.29], [-2.06, 4.33, 15.29], [-2.06, 2.96, 17.35], [0.0, 7.53, 17.35], [-0.0, 5.93, 19.42], [-2.06, 4.33, 19.42], [-2.06, 2.96, 21.48], [0.0, 7.53, 21.48], [-0.0, 5.93, 23.55], [-2.06, 4.33, 23.55], [-2.05, 2.95, 25.57], [0.01, 7.51, 25.65], [0.02, 5.98, 27.82], [-2.06, 4.42, 27.56], [-2.0, 2.66, 29.18], [0.09, 7.52, 29.96], [-1.28, 4.27, 50.45], [-1.16, 6.4, 50.76], [0.81, 4.98, 50.71], [-2.29, 7.2, 49.13], [-2.35, 5.04, 48.9], [-0.28, 3.53, 48.88], [-1.02, 4.11, 46.97], [-0.77, 6.13, 46.98], [1.27, 4.64, 47.1], [-2.03, 7.01, 45.26], [-2.22, 4.94, 45.26], [-0.16, 3.46, 45.26], [-0.99, 4.06, 43.46], [-0.8, 6.14, 43.46], [1.26, 4.66, 43.46], [-2.03, 7.01, 41.65], [-2.22, 4.94, 41.65], [-0.16, 3.46, 41.65], [-0.99, 4.06, 39.85], [-0.8, 6.14, 39.85], [1.26, 4.66, 39.85], [-2.03, 7.01, 38.04], [-2.22, 4.94, 38.04], [-0.16, 3.46, 38.04], [-0.98, 4.1, 36.31], [-0.78, 6.14, 36.38], [1.25, 4.66, 36.22], [-2.19, 7.08, 34.26], [-2.19, 4.99, 34.57], [-0.2, 3.47, 34.46], [-1.22, 4.2, 32.89], [-1.21, 6.26, 32.58], [0.86, 4.96, 32.62], [-5.41, 7.23, 50.45], [-5.29, 9.36, 50.76], [-3.32, 7.95, 50.71], [1.84, 4.24, 49.13], [-6.48, 8.01, 48.9], [-4.41, 6.5, 48.88], [-5.15, 7.08, 46.97], [-4.9, 9.1, 46.98], [-2.86, 7.6, 47.1], [2.1, 4.05, 45.26], [-6.35, 7.91, 45.26], [-4.29, 6.43, 45.26], [-5.12, 7.03, 43.46], [-4.93, 9.1, 43.46], [-2.86, 7.62, 43.46], [2.1, 4.05, 41.65], [-6.35, 7.91, 41.65], [-4.29, 6.43, 41.65], [-5.12, 7.03, 39.85], [-4.93, 9.1, 39.85], [-2.86, 7.62, 39.85], [2.1, 4.05, 38.04], [-6.35, 7.91, 38.04], [-4.29, 6.43, 38.04], [-5.15, 7.06, 36.27], [-4.89, 9.09, 36.39], [-2.89, 7.61, 36.14], [1.9, 4.24, 34.22], [-6.34, 8.05, 34.45], [-4.44, 6.21, 34.3], [-5.29, 7.35, 32.79], [-5.27, 9.38, 32.5], [-3.28, 7.93, 32.84], [0.78, 7.23, 50.45], [-3.22, 3.43, 50.76], [-1.25, 2.02, 50.71], [-4.35, 4.24, 49.13], [-0.29, 8.01, 48.9], [1.78, 6.5, 48.88], [1.05, 7.08, 46.97], [-2.84, 3.17, 46.98], [-0.79, 1.67, 47.1], [-4.1, 4.05, 45.26], [-0.16, 7.91, 45.26], [1.91, 6.43, 45.26], [1.07, 7.03, 43.46], [-2.87, 3.17, 43.46], [-0.8, 1.69, 43.46], [-4.1, 4.05, 41.65], [-0.16, 7.91, 41.65], [1.91, 6.43, 41.65], [1.07, 7.03, 39.85], [-2.87, 3.17, 39.85], [-0.8, 1.69, 39.85], [-4.1, 4.05, 38.04], [-0.16, 7.91, 38.04], [1.91, 6.43, 38.04], [1.06, 7.0, 36.3], [-2.94, 3.19, 36.17], [-0.83, 1.72, 36.23], [-4.1, 4.02, 34.56], [-0.23, 7.83, 34.42], [1.85, 6.44, 34.45], [0.84, 7.13, 32.77], [-3.22, 3.5, 32.7], [-1.2, 1.92, 32.7], [-3.34, 10.2, 50.45], [-7.35, 6.4, 50.76], [-5.38, 4.98, 50.71], [-0.22, 1.28, 49.13], [-4.42, 10.97, 48.9], [-2.35, 9.46, 48.88], [-3.08, 10.04, 46.97], [-6.97, 6.13, 46.98], [-4.92, 4.64, 47.1], [0.03, 1.08, 45.26], [-4.29, 10.87, 45.26], [-2.22, 9.39, 45.26], [-3.05, 9.99, 43.46], [-6.99, 6.14, 43.46], [-4.93, 4.66, 43.46], [0.03, 1.08, 41.65], [-4.29, 10.87, 41.65], [-2.22, 9.39, 41.65], [-3.05, 9.99, 39.85], [-6.99, 6.14, 39.85], [-4.93, 4.66, 39.85], [0.03, 1.08, 38.04], [-4.29, 10.87, 38.04], [-2.22, 9.39, 38.04], [-3.09, 10.05, 36.26], [-7.02, 6.18, 36.22], [-4.96, 4.72, 36.32], [-0.09, 1.16, 34.3], [-4.4, 10.89, 34.49], [-2.08, 9.63, 34.34], [-3.3, 10.06, 32.71], [-7.0, 6.21, 32.78], [-2.29, 9.98, 31.06]], "relaxed_positions_A": [[-4.13, 5.51, 7.48], [-2.07, 10.03, 6.84], [-2.06, 8.91, 9.04], [-4.13, 7.53, 9.08], [-4.13, 5.92, 11.18], [-2.06, 10.24, 11.15], [-2.06, 8.89, 13.23], [-4.13, 7.53, 13.23], [-4.13, 5.93, 15.29], [-2.06, 10.26, 15.29], [-2.06, 8.89, 17.35], [-4.13, 7.53, 17.35], [-4.13, 5.93, 19.42], [-2.06, 10.26, 19.42], [-2.06, 8.89, 21.48], [-4.13, 7.53, 21.48], [-4.13, 5.93, 23.55], [-2.06, 10.26, 23.55], [-2.08, 8.86, 25.58], [-4.14, 7.47, 25.67], [-4.22, 5.87, 27.79], [-2.1, 10.15, 27.65], [-2.12, 8.78, 29.71], [-4.22, 7.33, 29.97], [-4.13, 11.44, 7.48], [2.06, 4.1, 6.84], [2.07, 2.98, 9.04], [0.0, 1.6, 9.08], [-4.13, 11.85, 11.18], [2.06, 4.31, 11.15], [2.06, 2.96, 13.23], [0.0, 1.6, 13.23], [0.0, 0.0, 15.29], [2.06, 4.33, 15.29], [2.06, 2.96, 17.35], [0.0, 1.6, 17.35], [0.0, 0.0, 19.42], [2.06, 4.33, 19.42], [2.06, 2.96, 21.48], [0.0, 1.6, 21.48], [0.0, 0.0, 23.55], [2.06, 4.33, 23.55], [-6.19, 8.87, 25.57], [0.01, 1.58, 25.64], [-8.19, 5.94, 27.76], [2.09, 4.37, 27.6], [-6.21, 8.51, 29.21], [0.0, 1.5, 29.98], [-0.01, 5.51, 7.48], [-2.07, 4.1, 6.84], [-2.06, 2.98, 9.04], [0.0, 7.53, 9.08], [0.0, 5.92, 11.18], [-2.06, 4.31, 11.15], [-2.06, 2.96, 13.23], [0.0, 7.53, 13.23], [0.0, 5.93, 15.29], [-2.06, 4.33, 15.29], [-2.06, 2.96, 17.35], [0.0, 7.53, 17.35], [0.0, 5.93, 19.42], [-2.06, 4.33, 19.42], [-2.06, 2.96, 21.48], [0.0, 7.53, 21.48], [0.0, 5.93, 23.55], [-2.06, 4.33, 23.55], [-2.06, 2.95, 25.56], [0.01, 7.5, 25.66], [0.04, 5.97, 27.82], [-2.05, 4.42, 27.56], [-1.99, 2.64, 29.16], [0.1, 7.53, 29.96], [-1.28, 4.28, 50.45], [-1.16, 6.41, 50.76], [0.81, 4.99, 50.72], [-2.29, 7.21, 49.13], [-2.35, 5.05, 48.9], [-0.28, 3.54, 48.88], [-1.02, 4.12, 46.97], [-0.77, 6.14, 46.98], [1.27, 4.65, 47.1], [-2.03, 7.02, 45.26], [-2.22, 4.95, 45.27], [-0.16, 3.47, 45.26], [-0.99, 4.07, 43.46], [-0.8, 6.15, 43.46], [1.27, 4.67, 43.46], [-2.03, 7.02, 41.65], [-2.22, 4.95, 41.65], [-0.16, 3.47, 41.65], [-0.99, 4.07, 39.85], [-0.8, 6.15, 39.85], [1.27, 4.67, 39.85], [-2.03, 7.02, 38.04], [-2.22, 4.95, 38.04], [-0.16, 3.47, 38.04], [-0.97, 4.11, 36.3], [-0.78, 6.14, 36.39], [1.25, 4.67, 36.22], [-2.2, 7.1, 34.26], [-2.19, 5.01, 34.57], [-0.19, 3.48, 34.45], [-1.23, 4.22, 32.88], [-1.22, 6.3, 32.59], [0.84, 4.99, 32.62], [-5.41, 7.24, 50.45], [-5.29, 9.37, 50.76], [-3.32, 7.96, 50.72], [1.84, 4.25, 49.13], [-6.48, 8.02, 48.9], [-4.41, 6.51, 48.88], [-5.14, 7.09, 46.97], [-4.9, 9.11, 46.98], [-2.85, 7.61, 47.1], [2.1, 4.06, 45.26], [-6.35, 7.92, 45.27], [-4.28, 6.44, 45.26], [-5.12, 7.04, 43.46], [-4.93, 9.11, 43.46], [-2.86, 7.63, 43.46], [2.1, 4.06, 41.65], [-6.35, 7.92, 41.65], [-4.28, 6.44, 41.65], [-5.12, 7.04, 39.85], [-4.93, 9.11, 39.85], [-2.86, 7.63, 39.85], [2.1, 4.06, 38.04], [-6.35, 7.92, 38.04], [-4.28, 6.44, 38.04], [-5.15, 7.07, 36.26], [-4.89, 9.1, 36.4], [-2.89, 7.62, 36.15], [1.9, 4.26, 34.2], [-6.33, 8.06, 34.46], [-4.45, 6.21, 34.29], [-5.29, 7.37, 32.78], [-5.29, 9.4, 32.49], [-3.31, 7.95, 32.86], [0.79, 7.24, 50.45], [-3.22, 3.44, 50.76], [-1.25, 2.03, 50.72], [-4.35, 4.25, 49.13], [-0.29, 8.02, 48.9], [1.78, 6.51, 48.88], [1.05, 7.09, 46.97], [-2.84, 3.18, 46.98], [-0.79, 1.68, 47.1], [-4.1, 4.06, 45.26], [-0.16, 7.92, 45.27], [1.91, 6.44, 45.26], [1.08, 7.04, 43.46], [-2.86, 3.18, 43.46], [-0.8, 1.7, 43.46], [-4.1, 4.06, 41.65], [-0.16, 7.92, 41.65], [1.91, 6.44, 41.65], [1.08, 7.04, 39.85], [-2.86, 3.18, 39.85], [-0.8, 1.7, 39.85], [-4.1, 4.06, 38.04], [-0.16, 7.92, 38.04], [1.91, 6.44, 38.04], [1.06, 7.01, 36.29], [-2.93, 3.2, 36.18], [-0.83, 1.73, 36.23], [-4.1, 4.04, 34.57], [-0.23, 7.84, 34.45], [1.86, 6.46, 34.43], [0.82, 7.16, 32.77], [-3.23, 3.51, 32.71], [-1.2, 1.96, 32.69], [-3.34, 10.21, 50.45], [-7.35, 6.41, 50.76], [-5.38, 4.99, 50.72], [-0.22, 1.29, 49.13], [-4.42, 10.98, 48.9], [-2.35, 9.47, 48.88], [-3.08, 10.05, 46.97], [-6.96, 6.14, 46.98], [-4.92, 4.65, 47.1], [0.03, 1.09, 45.26], [-4.29, 10.88, 45.27], [-2.22, 9.4, 45.26], [-3.05, 10.0, 43.46], [-6.99, 6.15, 43.46], [-4.93, 4.67, 43.46], [0.03, 1.09, 41.65], [-4.29, 10.88, 41.65], [-2.22, 9.4, 41.65], [-3.05, 10.0, 39.85], [-6.99, 6.15, 39.85], [-4.93, 4.67, 39.85], [0.03, 1.09, 38.04], [-4.29, 10.88, 38.04], [-2.22, 9.4, 38.04], [-3.09, 10.06, 36.24], [-7.02, 6.19, 36.23], [-4.96, 4.72, 36.33], [-0.1, 1.17, 34.28], [-4.4, 10.89, 34.5], [-2.08, 9.64, 34.33], [-3.31, 10.08, 32.69], [-7.03, 6.24, 32.79], [-2.27, 9.98, 31.07]], "largest_force_eV_per_A": 0.043}, "notes_on_the_results": {"known_limit": "Under InGaAs₂(100), the ordered cell's planes have unlike shares of its two mixed elements, where a random alloy's are alike. So the bare levels and the values there belong to that ordering and ending, and needn't be the alloy's. The crystals have begun to react or mix, which the values include, where atoms have lost at least half of their shortest bonds to their own crystal and are bonded to the other: 1 O of ZrO₂ (from Zr to Ga).", "warnings": ["The joined cell has rearranged, moving an atom of O in ZrO₂ by 2.2 Å, and another search could end elsewhere."]}, "run_times": ["structure search with the learned potential PET-MAD and D3 (204 atoms): 746 s on 16 vCPUs (AMD EPYC).", "r²SCAN+rVV10 potentials and edges of a bulk crystal in our DFT code, 2 runs (4 to 6 atoms): 4 to 6 s each on 16 vCPUs (AMD EPYC).", "HSE06 band edges of a bulk crystal in our DFT code, 2 runs (4 to 6 atoms): 6 to 7 s each on 16 vCPUs (AMD EPYC).", "r²SCAN+rVV10 relaxation of a slab in our DFT code, 5 runs (72 to 204 atoms): 65 to 709 s each on 16 vCPUs (AMD EPYC, Intel Xeon).", "r²SCAN+rVV10 single point of a slab in our DFT code, 5 runs (72 to 204 atoms): 50 to 379 s each on 16 vCPUs (AMD EPYC, Intel Xeon)."]}